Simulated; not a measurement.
{"formula": "SrAl2Br8", "space_group": "P2/c", "property": "effective masses", "method": {"name": "r²SCAN+rVV10 without spin–orbit coupling or phonons, as the bare bands' conductivity masses, averaged over each edge's carriers at 300 K", "program": "The DFT code and BoltzTraP2 26.3.1", "known_error": "We have no test on bands as narrow as its holes', whose masses depend strongly on the functional, and whose real carriers often hop as small polarons, while in our tests the electrons' masses of 12 semiconductors were 8% off HSE06's."}, "notes": ["The layers lie in the bc plane.", "A carrier's mass is the harmonic mean over directions.", "The distance to the next band is the least at one k-point, among the states within 0.1 eV of the edge.", "The remaining notes are on the crystal's structure and ground state.", "The gap of a halide in r²SCAN+rVV10 is typically 25 to 35% too narrow, by our tests."], "structure": {"cell": {"a": 7.167, "b": 7.365, "c": 13.528, "beta": 92.52}, "sites": [["Sr", "2e", 0, 0.165, 0.25], ["Al", "4g", 0.1773, 0.255, 0.9145], ["Br", "4g", 0.1293, 0.1705, 0.6171], ["Br", "4g", 0.2658, 0.4904, 0.3282], ["Br", "4g", 0.2374, 0.3284, 0.0791], ["Br", "4g", 0.3522, 0.0069, 0.8679]], "relaxed_in": "r²SCAN+rVV10", "starting_structure": "a guess, made by putting other elements into another crystal's structure, and relaxing or resizing it with learned potentials"}, "values": {"electron_mass_mₑ": 0.44, "electron_masses_by_direction_mₑ": {"along c": 0.33, "along b": 0.4, "normal to the bc plane": 0.79}, "electron_mass_within_layers_mₑ": 0.36, "electron_density_of_states_mass_mₑ": 0.45, "effective_density_of_conduction_states_at_300_K_per_cm3": 7.6e+18, "conduction_bottom_at": "Γ", "distance_to_the_next_conduction_band_eV": 0.62, "hole_mass_mₑ": 3.5, "hole_masses_by_direction_mₑ": {"along b": 1.6, "at 7° from a": 7.0, "at 7° from the normal to the ab plane": 10}, "hole_mass_within_layers_mₑ": 2.8, "hole_density_of_states_mass_mₑ": 4.5, "effective_density_of_valence_states_at_300_K_per_cm3": 2.4e+20, "valence_top_at": "Γ", "distance_to_the_next_valence_band_eV": 0.0}, "ground_state": {"method": "r²SCAN+rVV10", "program": "dft", "energy_above_hull_meV_per_atom": 0, "magnetic_order": "none"}, "run_times": {"this_property": ["r²SCAN+rVV10 single point with band energies, 6 runs (22 atoms, 18 k-points): from 22 s (bands at 28 k-points) to 82 s (bands at 320 k-points) on 16 vCPUs (Intel Xeon), summing to 4.4 min.", "BoltzTraP2, band interpolation and Boltzmann transport (22 atoms, 13 bands, 587 irreducible k-points): 11 s on 4 vCPUs (Intel Xeon).", "Together these used 71 vCPU-minutes."]}}